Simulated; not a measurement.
{"series": "Pd at the grain boundaries of Mo (bcc)", "what_changes": "the boundary", "about": "These values are gathered from the members' own records, and the series may have further members that aren't given here. A pair of members is compared in the methods that have both. The methods disagree on it if two put it in opposite orders, each by more than any stated margin, and it's otherwise too close to tell if one is within that margin. Signs are counted likewise. A percentage is null where the mean size is within the margin. Agreement between methods doesn't show that they're right.", "quantities": [{"quantity": "segregation energy, in eV: the guest's lowest form at the boundary less its lowest in the bulk, so negative where it's bound", "methods_and_checks": ["r²SCAN relaxations, from a learned potential's search, with the other methods as single points on those structures, scaled to their own lattices. They're at 0 K, with one guest in a small periodic cell. In our tests on 14 cases in metals, twice the area moved the lowest segregation energy by 0.04 eV on average (6% of the mean size, and at most 0.20 eV), and the change in the work of separation by 0.05 eV on average (5% of the mean size, and at most 0.39 eV). Harder searches on other potentials found a form over 0.05 eV lower, in the bulk or at the boundary, in none of 40 random cases, and on the faces in 1 of 40. This sort missed its lab check, of segregation energies in metals. Differences between guests' enthalpies in one metal were off by 0.43 eV, or 139% of their measured size. The median of three of our higher-energy boundaries stood for a polycrystal. Ours is the lowest site's energy at 0 K, while a measurement is made hot, and averages over many sites."], "members": [{"member": "Σ3 (112)[1-10] symmetric tilt boundary", "r²SCAN": -0.52, "PBEsol": -0.5, "RPBE": -0.48}, {"member": "Σ3 (110) twist boundary", "r²SCAN": -0.47, "PBEsol": -0.44, "RPBE": -0.42}, {"member": "Σ5 (310)[001] symmetric tilt boundary", "r²SCAN": -0.82, "PBEsol": -0.77, "RPBE": -0.77}, {"member": "Σ13 (431)[-111] symmetric tilt boundary", "r²SCAN": -0.86, "PBEsol": -0.8, "RPBE": -0.76}, {"member": "Σ11 (332)[1-10] symmetric tilt boundary", "r²SCAN": -1.49, "PBEsol": -1.37, "RPBE": -1.3}, {"member": "Σ13 (510)[001] symmetric tilt boundary", "r²SCAN": -0.97, "PBEsol": -0.91, "RPBE": -0.97}, {"member": "Σ7 (321)[-111] symmetric tilt boundary", "r²SCAN": -1.12, "PBEsol": -1.06, "RPBE": -0.99}, {"member": "Σ3 (111)[1-10] symmetric tilt boundary", "r²SCAN": -1.33, "PBEsol": -1.2, "RPBE": -1.22}, {"member": "Σ17 (530)[001] symmetric tilt boundary", "r²SCAN": -1.24, "PBEsol": -1.12, "RPBE": -1.11}, {"member": "Σ9 (114)[1-10] symmetric tilt boundary", "r²SCAN": -1.1, "PBEsol": -1.04, "RPBE": -0.95}, {"member": "Σ19 (116)[1-10] symmetric tilt boundary", "r²SCAN": -1.42, "PBEsol": -1.38, "RPBE": -1.3}, {"member": "Σ5 (210)[001] symmetric tilt boundary", "r²SCAN": -1.07, "PBEsol": -0.99, "RPBE": -1.03}, {"member": "Σ9 (221)[1-10] symmetric tilt boundary", "r²SCAN": -1.51, "PBEsol": -1.38, "RPBE": -1.32}, {"member": "Σ5 (001) twist boundary", "r²SCAN": -1.28, "PBEsol": -1.17, "RPBE": -1.15}], "agreement": {"margin": 0.05, "all methods": {"on_each_member's_sign": {"agree": 14, "disagree": 0}, "on_each_pair's_order": {"agree": 79, "disagree": 0, "too_close_to_tell": 12}}, "PBEsol against r²SCAN": {"on_each_member's_sign": {"agree": 14, "disagree": 0}, "on_each_pair's_order": {"agree": 81, "disagree": 0, "too_close_to_tell": 10}, "mean_difference": 0.0764, "mean_absolute_difference_as_percent_of_the_mean_size": 7.0, "mean_absolute_difference_in_changes_between_members_as_percent_of_their_mean_size": 11.6}, "RPBE against r²SCAN": {"on_each_member's_sign": {"agree": 14, "disagree": 0}, "on_each_pair's_order": {"agree": 79, "disagree": 0, "too_close_to_tell": 12}, "mean_difference": 0.102, "mean_absolute_difference_as_percent_of_the_mean_size": 9.4, "mean_absolute_difference_in_changes_between_members_as_percent_of_their_mean_size": 17.6}}}, {"quantity": "change in the ideal work of separation, in eV for each guest, when the boundary is parted into two free faces, with the guest in its lowest form on or just under either face", "methods_and_checks": ["r²SCAN relaxations, from a learned potential's search, with the other methods as single points on those structures, scaled to their own lattices. They're at 0 K, with one guest in a small periodic cell. In our tests on 14 cases in metals, twice the area moved the lowest segregation energy by 0.04 eV on average (6% of the mean size, and at most 0.20 eV), and the change in the work of separation by 0.05 eV on average (5% of the mean size, and at most 0.39 eV). Harder searches on other potentials found a form over 0.05 eV lower, in the bulk or at the boundary, in none of 40 random cases, and on the faces in 1 of 40. This sort passed its lab check, of the sign of a guest's effect on cohesion in metals. Most of those measurements are loose, and the size of the change is unchecked."], "members": [{"member": "Σ3 (112)[1-10] symmetric tilt boundary", "r²SCAN": -1.11, "PBEsol": -0.96, "RPBE": -1.21}, {"member": "Σ3 (110) twist boundary", "r²SCAN": -0.86, "PBEsol": -0.67, "RPBE": -1.03}, {"member": "Σ5 (310)[001] symmetric tilt boundary", "r²SCAN": -1.12, "PBEsol": -1.08, "RPBE": -1.15}, {"member": "Σ13 (431)[-111] symmetric tilt boundary", "r²SCAN": -0.84, "PBEsol": -0.76, "RPBE": -0.98}, {"member": "Σ11 (332)[1-10] symmetric tilt boundary", "r²SCAN": -0.28, "PBEsol": -0.31, "RPBE": -0.48}, {"member": "Σ13 (510)[001] symmetric tilt boundary", "r²SCAN": -1.28, "PBEsol": -1.2, "RPBE": -1.18}, {"member": "Σ7 (321)[-111] symmetric tilt boundary", "r²SCAN": -0.61, "PBEsol": -0.55, "RPBE": -0.71}, {"member": "Σ3 (111)[1-10] symmetric tilt boundary", "r²SCAN": -0.36, "PBEsol": -0.36, "RPBE": -0.51}, {"member": "Σ17 (530)[001] symmetric tilt boundary", "r²SCAN": -0.76, "PBEsol": -0.77, "RPBE": -0.88}, {"member": "Σ9 (114)[1-10] symmetric tilt boundary", "r²SCAN": -0.88, "PBEsol": -0.8, "RPBE": -1.02}, {"member": "Σ19 (116)[1-10] symmetric tilt boundary", "r²SCAN": -0.83, "PBEsol": -0.73, "RPBE": -0.85}, {"member": "Σ5 (210)[001] symmetric tilt boundary", "r²SCAN": -0.94, "PBEsol": -0.91, "RPBE": -0.96}, {"member": "Σ9 (221)[1-10] symmetric tilt boundary", "r²SCAN": -0.47, "PBEsol": -0.5, "RPBE": -0.65}, {"member": "Σ5 (001) twist boundary", "note": "The host's moves on the faces count from a stored cell, which moves by up to 0.5 Å with no guest.", "r²SCAN": -0.85, "PBEsol": -0.97, "RPBE": -0.98}], "agreement": {"margin": 0.05, "all methods": {"on_each_member's_sign": {"agree": 14, "disagree": 0}, "on_each_pair's_order": {"agree": 66, "disagree": 6, "too_close_to_tell": 19}}, "PBEsol against r²SCAN": {"on_each_member's_sign": {"agree": 14, "disagree": 0}, "on_each_pair's_order": {"agree": 71, "disagree": 2, "too_close_to_tell": 18}, "mean_difference": 0.0443, "mean_absolute_difference_as_percent_of_the_mean_size": 8.9, "mean_absolute_difference_in_changes_between_members_as_percent_of_their_mean_size": 27.8}, "RPBE against r²SCAN": {"on_each_member's_sign": {"agree": 14, "disagree": 0}, "on_each_pair's_order": {"agree": 72, "disagree": 2, "too_close_to_tell": 17}, "mean_difference": -0.1, "mean_absolute_difference_as_percent_of_the_mean_size": 14.3, "mean_absolute_difference_in_changes_between_members_as_percent_of_their_mean_size": 27.1}}}]}